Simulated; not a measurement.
{"formula": "Mo4Mn", "space_group": "I4/m", "property": "plasma frequency and Fermi velocity", "method": {"name": "r²SCAN", "program": "The DFT code and BoltzTraP2 26.3.1", "known_error": "In our tests on 28 metals, its plasma frequencies missed the measured ones by 13% in the median and were mostly too high, most of all in the magnets Fe and FeSn, at 1.7 and 2.6 times the measured."}, "notes": ["BoltzTraP2 interpolated the bands from 1378 irreducible k-points. The sums over the Fermi surface are at 300 K, without spin–orbit coupling. The plasma frequency is Drude's, unscreened. All electrons are taken to have one mean free path λ, which isn't calculated. Correlations that make electrons heavier are left out.", "These are the figures of the magnetic order that is given, and can change much with that order.", "The remaining notes are on the crystal's structure and ground state.", "r²SCAN can give a metal moments that are too large, or that the real one lacks, and can choose the wrong order."], "structure": {"cell": {"a": 6.944, "c": 3.164}, "sites": [["Mo", "8h", 0.1963, 0.3937, 0], ["Mn", "2a", 0, 0, 0]], "relaxed_in": "r²SCAN", "starting_structure": "a guess, made by putting other elements into a known structure and scaling its cell"}, "values": {"plasma_frequency_eV": 3.98, "rms_fermi_velocity_1e5_m_per_s": 3.68, "resistivity_times_mean_free_path_1e-16_ohm_m2": 13.0, "lowest_plasma_frequency_eV": 3.62, "highest_plasma_frequency_eV": 4.63, "resistivity_times_mean_free_path_along_best_axis_1e-16_ohm_m2": 9.52, "resistivity_times_mean_free_path_along_worst_axis_1e-16_ohm_m2": 15.8}, "ground_state": {"method": "r²SCAN", "program": "dft", "energy_above_hull_meV_per_atom": 70, "magnetic_order": "antiferromagnetic"}, "notes_on_the_results": {"notes": ["The plasma frequency is 3.62 eV in the ab plane and 4.63 along c, with a root mean square of 3.98. On their own k-mesh, these sums have 0.68 states per eV and atom at the Fermi level.", "The resistivity times λ is 15.8 × 10⁻¹⁶ Ω m² in the ab plane and 9.52 along c, with a harmonic mean of 13.0."]}, "run_times": {"this_property": ["r²SCAN single point with band energies, 9 runs (10 atoms, 550 k-points, spin-polarised): from 16 s (bands at 189 k-points) to 32 s (bands at 510 k-points) on 16 vCPUs (AMD EPYC), summing to 3.4 min.", "BoltzTraP2, band interpolation and Boltzmann transport, 4 runs (10 atoms): from 4 s (12 bands, 77 irreducible k-points) to 14 s (20 bands, 1,378 irreducible k-points) on 4 vCPUs (Intel Xeon), summing to 32 s.", "Together these used 57 vCPU-minutes."]}}